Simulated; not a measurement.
{"material": "P6₃/mmc Ta₄AlC₃(0001) on R-3m Ba₃P₂O₈(0001)", "family": "metals on semiconductors and insulators", "design": {"substrate": "Ba3P2O8", "film": "Ta4AlC3", "fit": 1}, "method": "One abrupt interface between two stoichiometric slabs in vacuum, at 0 K, with the film strained to the substrate. Indices are on the axes of each space group's standard setting. Each crystal was relaxed beforehand in r²SCAN+rVV10 in VASP. The learned potential PET-MAD ranked its faces and endings, and with D3 chose the arrangement, and but for magnetic metals and some other magnets set the film's thinning and inner displacements and each slab's far face, which DFT holds as they are. r²SCAN+rVV10 in our DFT code (PAW, 480 eV, dipole correction) relaxed up to 6 Å on each side of the interface, and the same atoms of each slab alone, for up to three pairs of endings. The values are those of the pair with the highest work of separation less the cost of its two cuts, which is the potential's less what the bare slabs gain in DFT. Band edges are those of the unstrained bulk crystals in HSE06, plus any spin–orbit shift from r²SCAN in VASP, lined up by the atoms' potentials in each slab's middle, and followed to the interface along any field there.", "check_against_measurements": {"summary": "The barriers were compared with published measurements on 249 pairs, whatever face was measured and with a pair's two barriers related by its measured gap, and were 0.45 eV off for electrons and 0.53 for holes (root mean square), with the largest misses on wide gaps. Their differences between two substrates under one metal beat predicting none, though for electrons only narrowly without the gaps of over 5 eV, but those between two metals on one substrate didn't: they were 0.44 eV off against 0.38, though 70% of those measured at 0.2 eV or more had the right sign. The works were compared with those of 62 pairs, mostly from liquid drops on ceramics or glass and then raised by 28% (the median by which the solid metals' calculated surface energies exceed their liquids' measured surface tensions), and were 0.76 J/m² too high on average, most of all on nitrides, SiC and diamond, and their differences were worse than predicting none (1.04 against 0.54 J/m²). The dipole is unchecked. Where two metals' barriers were calculated to differ by 0.65 eV or more, the measured difference was typically a third of that, so a ranking of metals is the calculation's, and may not hold in real contacts. The 25 electron barriers that were calculated at 0.6 eV or less, with 1.5 eV or more for holes, were 0.5 eV too low on average. About a fifth of the library was added after this comparison: most of its magnets, ordered alloys and semimetals, every crystal of over 24 atoms, and those with Pr, Nd or a noble gas. Eleven electron barriers with those metals, seven of them Cr's, were then 0.77 eV off, or 0.43 without Cr on BN, which was 2.2 eV too low. Three more were stopped unfinished.", "properties": {"electron barrier": {"bar": "missed, with an error in a change of substrate of 0.63 eV, against a bar of 0.40 and 1.31 for predicting no change", "least_change_taken_as_resolved": "0.65 eV"}, "hole barrier": {"bar": "missed, with an error in a change of substrate of 0.80 eV, against a bar of 0.40 and 1.71 for predicting no change", "least_change_taken_as_resolved": "0.8 eV"}}, "failed": {"a barrier's change between two metals on one substrate": "an error of 0.44 eV, against a bar of 0.40 and 0.38 for predicting no change", "work of separation": "an error in a change of 1.04 J/m², against a bar of 0.45 and 0.54 for predicting no change"}}, "known_limit": "Against measurements of liquid metals on crystals with a gap, this method's works of separation did worse than predicting no change. They are those of ideal, clean faces, and can be many times the measured ones, above all on diamond, SiC and nitrides. Our DFT code often warns that a k-mesh, which is shifted off Γ, lacks the crystal's symmetry. For 107 bulk crystals with that warning, the HSE06 gaps were within 0.1 eV of VASP's. Its effect on the slabs is untested.", "warnings": ["Nothing tests how far the two crystals would react in time, or whether this interface could be grown. Other faces, endings or oxygen contents can give very different values."], "substrate": {"formula": "Ba3P2O8", "space_group": "R-3m", "lattice_lengths_A": [5.575, 5.575, 20.902], "face": "(0001)", "cells_in_the_ending": 1, "outer_planes_before_relaxing": "Ba, O₃ at 0.5 Å, P at 1.1 Å, BaO₂ at 2.6 Å", "on_the_relaxed_bare_face": "each element's outermost atom lies at a depth of 0.0 Å for Ba, 0.4 Å for O and 0.9 Å for P", "hse06_gap_eV": 7.06, "r2scan_rvv10_gap_without_spin_orbit_coupling_eV": 5.98, "spin_orbit_coupling_included": true, "bare_ionisation_energy_eV": 5.32, "bare_electron_affinity_eV": -1.74}, "film": {"formula": "Ta4AlC3", "space_group": "P6_3/mmc", "lattice_lengths_A": [3.118, 3.118, 24.13], "face": "(0001)", "cells_in_the_ending": 1, "outer_planes_before_relaxing": "Al, Ta at 2.2 Å", "on_the_relaxed_bare_face": "each element's outermost atom lies at a depth of 0.0 Å for Al, 2.2 Å for Ta and 3.3 Å for C", "note": "The lattice lengths are the unstrained crystal's, and the bare levels the strained film's.", "bare_work_function_eV": 4.32}, "fit": "3 cells of Ta₄AlC₃(0001) on 1 of Ba₃P₂O₈(0001), with [01-10] along [1-210], in 26.9 Å² and 63 atoms; the film is strained by +3.2% and +3.2% in the plane and −2.8% along its normal", "values": {"electron_barrier_eV": 4.74, "hole_barrier_eV": 2.32, "work_of_separation_J_per_m2": 0.38, "shortest_distance_across_A": 3.31, "interface_dipole_eV": 1.33}, "standard_errors": {"work_of_separation_J_per_m2": 0.01, "electron_barrier_eV": 0.44, "hole_barrier_eV": 0.44, "interface_dipole_eV": 0.14, "shortest_distance_across_A": 0.36}, "definitions": {"electron_barrier_eV": "The substrate's conduction edge less the Fermi level.", "hole_barrier_eV": "The Fermi level less the substrate's valence edge.", "work_of_separation_J_per_m2": "The energy to part the interface into two relaxed slabs, with the film still strained.", "shortest_distance_across_A": "The shortest distance between an atom of the substrate and one of the film.", "interface_dipole_eV": "How far joining raises the film's levels against the substrate's, from where a common vacuum level puts them.", "standard_errors": "Rough allowances for tied endings, a field in a slab, charge in r²SCAN's bands or a semimetal's gap on the k-mesh. They aren't statistical, and leave out the method's own error."}, "search": ["the learned potential PET-MAD, with D3's dispersion, relaxed 32 placings of 2 pairs of endings, and has a work of separation of 0.31 J/m² for this one", "Ba₃P₂O₈ ends, before relaxing and in one cell of its face, in Ba, O₃ at 0.5 Å, P at 1.1 Å, BaO₂ at 2.6 Å", "Ta₄AlC₃ ends, before relaxing and in one cell of its face, in Al, Ta at 2.2 Å"], "other_endings": ["in the same DFT with Ta₄AlC₃ ending in Ta, C at 1.2 Å, Ta at 2.5 Å, which ranks 0.02 J/m² behind: electron barrier 5.62 eV, hole barrier 1.44 eV, dipole +1.06 eV and work of separation 0.35 J/m², with a bare work function of 4.94 eV for Ta₄AlC₃ and Ta–Ba nearest across (its joined cell's furthest atom, of Ba, moved 0.12 Å)", "another pair of endings ties with the first, in this ranking or in the potential's alone, so its values could have come first"], "bonding": "shortest distance across 3.31 Å (Al–O, the film's atom first); contacts within 1.17 times their covalent radii and 0.7 Å of both atoms' shortest: Al–Ba 11.1 per nm² at 3.88–3.92 Å", "structure": {"cell_A": [[5.575, 0.0, 0.0], [-2.788, 4.828, 0.0], [0.0, 0.0, 44.8]], "symbols": "Ba O O O P O Ba O P O O O Ba Ba O O O P O Ba O P O O O Ba Ba O O O P O Ba O P O O O Ba Ta C Ta C Ta C Ta Al Ta C Ta C Ta C Ta Al Ta C Ta C Ta C Ta Al", "substrate_atoms": 39, "positions_from_the_learned_potential_A": [[-2.79, 4.83, 6.57], [4.04, 2.33, 7.01], [1.53, 2.34, 7.01], [2.78, 0.16, 7.0], [2.79, 1.61, 7.54], [2.78, 1.6, 9.09], [0.0, 3.22, 9.04], [2.79, 4.83, 9.1], [0.0, 0.0, 10.64], [1.53, 4.1, 11.16], [-1.53, 4.1, 11.16], [0.0, 1.45, 11.16], [2.79, 1.61, 11.7], [-0.0, 3.22, 13.43], [1.26, 0.73, 13.97], [4.32, 0.73, 13.97], [2.79, 3.37, 13.97], [-2.79, 4.83, 14.5], [0.0, 0.0, 16.03], [2.79, 1.61, 16.05], [-0.0, 3.22, 16.06], [-0.0, 3.22, 17.6], [-1.26, 2.49, 18.13], [1.26, 2.49, 18.13], [0.0, 4.67, 18.13], [0.0, 0.0, 18.67], [2.79, 1.61, 20.39], [1.26, 3.95, 20.9], [-1.26, 3.95, 20.91], [-0.0, 1.76, 20.9], [0.0, 3.22, 21.42], [0.01, 3.21, 22.96], [5.57, 0.01, 23.05], [2.81, 1.59, 23.02], [2.79, 1.61, 24.56], [1.53, 0.9, 25.09], [4.04, 0.89, 25.11], [2.79, 3.07, 25.08], [0.0, 3.22, 25.5], [0.18, 3.49, 38.23], [-1.67, 3.49, 37.09], [-0.74, 1.88, 35.83], [0.19, 3.49, 34.54], [-1.67, 3.48, 33.26], [-0.74, 1.88, 32.0], [0.18, 3.49, 30.86], [-1.72, 3.5, 28.73], [0.18, 0.27, 38.23], [3.9, 0.27, 37.09], [2.05, 3.49, 35.83], [0.19, 0.27, 34.54], [3.9, 0.27, 33.26], [2.04, 3.48, 32.0], [0.18, 0.27, 30.87], [3.92, 0.3, 28.71], [2.97, 1.88, 38.23], [1.11, 1.88, 37.09], [2.05, 0.27, 35.83], [2.97, 1.88, 34.54], [1.12, 1.87, 33.26], [2.04, 0.27, 32.0], [2.97, 1.88, 30.86], [1.16, 1.83, 28.73]], "relaxed_positions_A": [[-2.79, 4.83, 6.57], [4.04, 2.33, 7.01], [1.53, 2.34, 7.01], [2.78, 0.16, 7.0], [2.79, 1.61, 7.54], [2.78, 1.6, 9.09], [0.0, 3.22, 9.04], [2.79, 4.83, 9.1], [0.0, 0.0, 10.64], [1.53, 4.1, 11.16], [-1.53, 4.1, 11.16], [0.0, 1.45, 11.16], [2.79, 1.61, 11.7], [0.0, 3.22, 13.43], [1.26, 0.73, 13.97], [4.32, 0.73, 13.97], [2.79, 3.37, 13.97], [-2.79, 4.83, 14.5], [0.0, 0.0, 16.03], [2.79, 1.61, 16.05], [0.0, 3.22, 16.06], [0.0, 3.22, 17.6], [-1.26, 2.49, 18.13], [1.26, 2.49, 18.13], [0.0, 4.67, 18.13], [0.0, 0.0, 18.67], [2.79, 1.61, 20.39], [1.27, 3.95, 20.94], [-1.26, 3.96, 20.94], [0.0, 1.77, 20.93], [0.0, 3.22, 21.46], [0.0, 3.22, 22.99], [5.58, 0.02, 23.06], [2.79, 1.6, 23.04], [2.79, 1.62, 24.58], [1.53, 0.9, 25.13], [4.05, 0.89, 25.12], [2.8, 3.07, 25.11], [0.01, 3.24, 25.55], [0.02, 3.23, 38.07], [-1.84, 3.23, 36.92], [-0.91, 1.62, 35.67], [0.02, 3.23, 34.38], [-1.83, 3.22, 33.07], [-0.89, 1.65, 31.82], [0.02, 3.22, 30.52], [-2.63, 3.25, 28.43], [0.02, 0.01, 38.07], [3.74, 0.01, 36.92], [1.88, 3.23, 35.67], [0.02, 0.01, 34.38], [3.73, -0.01, 33.08], [1.84, 3.23, 31.82], [0.02, 0.02, 30.71], [4.13, 0.72, 28.42], [2.81, 1.62, 38.07], [0.95, 1.62, 36.92], [1.88, 0.01, 35.67], [2.81, 1.62, 34.38], [0.94, 1.63, 33.08], [1.9, -0.02, 31.82], [2.81, 1.62, 30.71], [1.32, 0.99, 28.44]], "largest_force_eV_per_A": 0.065}, "run_times": ["structure search with the learned potential PET-MAD and D3 (63 atoms): 190 s on 16 vCPUs (AMD EPYC).", "r²SCAN+rVV10 potentials and edges of a bulk crystal in our DFT code (13 atoms): 5 s on 16 vCPUs (AMD EPYC).", "HSE06 band edges of a bulk crystal in our DFT code (13 atoms): 21 s on 16 vCPUs (Intel Xeon).", "r²SCAN+rVV10 relaxation of a slab in our DFT code, 5 runs (24 to 63 atoms): 27 to 262 s each on 16 vCPUs (AMD EPYC).", "r²SCAN+rVV10 single point of a slab in our DFT code, 5 runs (24 to 63 atoms): 26 to 171 s each on 16 vCPUs (AMD EPYC, Intel Xeon)."]}